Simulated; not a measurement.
{"material": "I-42m Cu₂ZnGeS₄(001) on Pmc2₁ AlGaN₂(100) [wurtzite (11-20)]", "family": "junctions of semiconductors and insulators", "design": {"substrate": "AlGaN2", "film": "Cu2ZnGeS4", "fit": 1}, "method": "One abrupt interface between two stoichiometric slabs in vacuum, at 0 K, with the film strained to the substrate. Indices are on the axes of each space group's standard setting. Each crystal was relaxed beforehand in r²SCAN+rVV10 in VASP. The learned potential PET-MAD ranked its faces and endings, and with D3 chose the arrangement, and but for magnetic metals and some other magnets set the film's thinning and inner displacements and each slab's far face, which DFT holds as they are. r²SCAN+rVV10 in our DFT code (PAW, 480 eV, dipole correction) relaxed up to 6 Å on each side of the interface, and the same atoms of each slab alone, for up to three pairs of endings. The values are those of the pair with the highest work of separation less the cost of its two cuts, which is the potential's less what the bare slabs gain in DFT. Band edges are those of the unstrained bulk crystals in HSE06, plus any spin–orbit shift from r²SCAN in VASP, lined up by the atoms' potentials in each slab's middle, and followed to the interface along any field there.", "check_against_measurements": {"summary": "The valence offsets were compared with published measurements on 103 pairs, whatever face was measured, and the conduction offsets on 40, many of them derived from measured gaps. They were 0.91 and 0.93 eV off (root mean square). Half of the valence offsets were within 0.38 eV, but 19 missed by over 1 eV, and the worst by 3.9 eV. Sorted afterwards, those with a face that is said to be made neutral by a partly filled plane, or with a warning of a field, did no better than predicting no change, and those with a gap of over 6 eV were about 1.2 eV off. The work and the dipole are unchecked. About a fifth of the library was added after this comparison: most of its magnets, ordered alloys and semimetals, every crystal of over 24 atoms, and those with Pr, Nd or a noble gas.", "properties": {"valence offset": {"bar": "missed, with a mean error in a change of 0.92 eV, against a bar of 0.35 and 1.76 for predicting no change", "least_change_taken_as_resolved": "0.95 eV"}, "conduction offset": {"bar": "missed, with a mean error in a change of 0.70 eV, against a bar of 0.35 and 1.42 for predicting no change", "least_change_taken_as_resolved": "0.95 eV"}}}, "warnings": ["Under this face, AlGaN₂'s ordered cell has planes with unlike shares of Ga and Al, where a random alloy's are alike. So its bare levels and the values belong to this ordering and ending, and needn't be the alloy's.", "AlGaN₂ is a small ordered cell, which stands for a crystal whose mixed atoms are usually disordered. Its gap and band edges may differ from a random one's by a few tenths of an eV.", "Nothing tests how far the two crystals would react in time, or whether this interface could be grown. Other faces, endings or oxygen contents can give very different values."], "caution": "Some of these results are doubtful; see the notes after them.", "substrate": {"formula": "AlGaN2", "space_group": "Pmc2_1", "lattice_lengths_A": [3.141, 5.435, 5.088], "face": "(100)", "cells_in_the_ending": 1, "outer_planes_before_relaxing": "Al₂N₂, Ga₂N₂ at 1.6 Å", "on_the_relaxed_bare_face": "each element's outermost atom lies at a depth of 0.0 Å for N, 0.2 Å for Al and 1.5 Å for Ga", "hse06_gap_eV": 4.39, "r2scan_rvv10_gap_without_spin_orbit_coupling_eV": 3.55, "spin_orbit_coupling_included": true, "bare_ionisation_energy_eV": 6.69, "bare_electron_affinity_eV": 2.31}, "film": {"formula": "Cu2ZnGeS4", "space_group": "I-42m", "lattice_lengths_A": [5.262, 5.262, 10.58], "face": "(001)", "cells_in_the_ending": 1, "outer_planes_before_relaxing": "Cu, S₂ at 1.3 Å, ZnGe at 2.6 Å (the cut goes through a plane of Cu₂, and leaves it partly filled, with Cu)", "on_the_relaxed_bare_face": "each element's outermost atom lies at a depth of 0.0 Å for Cu, 0.3 Å for S, 1.7 Å for Zn and 1.7 Å for Ge", "note": "The lattice lengths are the unstrained crystal's, and the bare levels the strained film's.", "hse06_gap_eV": 1.66, "r2scan_rvv10_gap_without_spin_orbit_coupling_eV": 0.8, "spin_orbit_coupling_included": true, "bare_ionisation_energy_eV": 5.38, "bare_electron_affinity_eV": 3.71}, "fit": "1 cell of Cu₂ZnGeS₄(001) on 1 of AlGaN₂(100), with [100] along [001], in 27.7 Å² and 88 atoms; the film is strained by +3.3% and −3.3% in the plane and +0.2% along its normal", "values": {"valence_offset_eV": 0.77, "conduction_offset_eV": -1.96, "work_of_separation_J_per_m2": 1.37, "shortest_distance_across_A": 1.93, "interface_dipole_eV": -0.55, "alignment": "straddling (type I), with the lower conduction edge in Cu₂ZnGeS₄ and the higher valence edge in Cu₂ZnGeS₄"}, "standard_errors": {}, "definitions": {"valence_offset_eV": "The film's valence edge less the substrate's.", "conduction_offset_eV": "The film's conduction edge less the substrate's.", "work_of_separation_J_per_m2": "The energy to part the interface into two relaxed slabs, with the film still strained.", "shortest_distance_across_A": "The shortest distance between an atom of the substrate and one of the film.", "interface_dipole_eV": "How far joining raises the film's levels against the substrate's, from where a common vacuum level puts them."}, "search": ["the learned potential PET-MAD, with D3's dispersion, relaxed 32 placings of 2 pairs of endings, and has a work of separation of 1.47 J/m² for this one", "AlGaN₂ ends, before relaxing and in one cell of its face, in Al₂N₂, Ga₂N₂ at 1.6 Å", "Cu₂ZnGeS₄ ends, before relaxing and in one cell of its face, in Cu, S₂ at 1.3 Å, ZnGe at 2.6 Å (the cut goes through a plane of Cu₂, and leaves it partly filled, with Cu)", "AlGaN₂'s indices are on its ordered cell's axes, and its (100) is the (11-20) face of its parent wurtzite"], "other_endings": ["in the same DFT with AlGaN₂ ending in Ga₂N₂, Al₂N₂ at 1.6 Å, which ranks 0.11 J/m² behind: valence offset +1.09 eV, conduction offset −1.64 eV, dipole −0.51 eV and work of separation 1.27 J/m², with a bare ionisation energy of 6.97 eV for AlGaN₂ and Cu–N nearest across (its joined cell's furthest atom, of Cu, moved 0.83 Å)"], "bonding": "shortest distance across 1.93 Å (Cu–N, the film's atom first); contacts within 1.17 times their covalent radii and 0.7 Å of both atoms' shortest: Cu–N 3.6 per nm² at 1.93 Å, S–Al 7.2 per nm² at 2.46–2.57 Å", "structure": {"cell_A": [[5.088, 0.0, 0.0], [0.0, 5.435, 0.0], [0.0, 0.0, 57.6]], "symbols": "Ga Ga N N Al Al N N Ga Ga N N Al Al N N Ga Ga N N Al Al N N Ga Ga N N Al Al N N Ga Ga N N Al Al N N Ga Ga N N Al Al N N Cu S S Zn Ge S S Cu Cu S S Zn Ge S S Cu Cu S S Zn Ge S S Cu Cu S S Zn Ge S S Cu Cu S S Zn Ge S S Cu", "substrate_atoms": 48, "positions_from_the_learned_potential_A": [[4.97, 4.7, 7.16], [2.42, 0.74, 7.17], [3.16, 4.48, 6.99], [0.62, 0.95, 6.99], [2.54, 3.6, 8.49], [0.0, 1.84, 8.49], [0.66, 3.59, 8.52], [3.2, 1.85, 8.52], [5.08, 4.53, 10.12], [2.54, 0.91, 10.12], [3.12, 4.48, 10.09], [0.58, 0.95, 10.1], [2.54, 3.62, 11.67], [5.09, 1.82, 11.67], [0.65, 3.58, 11.67], [3.19, 1.85, 11.67], [5.09, 4.52, 13.24], [2.54, 0.92, 13.24], [3.12, 4.49, 13.24], [0.58, 0.94, 13.24], [2.54, 3.62, 14.81], [5.09, 1.82, 14.81], [0.66, 3.58, 14.81], [3.2, 1.85, 14.81], [5.09, 4.52, 16.38], [2.54, 0.92, 16.38], [3.12, 4.49, 16.38], [0.58, 0.94, 16.38], [2.54, 3.62, 17.95], [5.09, 1.82, 17.95], [0.66, 3.58, 17.95], [3.2, 1.85, 17.95], [0.0, 4.52, 19.52], [2.54, 0.91, 19.51], [3.13, 4.49, 19.51], [0.59, 0.94, 19.52], [2.54, 3.61, 21.07], [0.0, 1.82, 21.09], [0.65, 3.59, 21.08], [3.2, 1.85, 21.08], [0.02, 4.52, 22.7], [2.53, 0.89, 22.64], [3.15, 4.49, 22.65], [0.58, 0.94, 22.68], [2.47, 3.52, 24.09], [5.04, 1.93, 24.15], [0.68, 3.58, 24.19], [3.2, 1.82, 24.2], [1.88, 0.04, 50.61], [3.38, 1.48, 50.31], [0.4, 4.02, 50.31], [1.89, 2.75, 48.98], [4.43, 0.03, 48.93], [0.61, 1.33, 47.58], [3.18, 4.16, 47.58], [4.44, 2.74, 46.32], [1.89, 0.03, 46.25], [0.65, 4.06, 44.98], [3.13, 1.44, 44.98], [4.43, 0.03, 43.63], [1.89, 2.75, 43.63], [3.13, 4.06, 42.28], [0.66, 1.43, 42.28], [1.89, 0.03, 40.99], [4.44, 2.75, 40.97], [3.19, 1.34, 39.68], [0.58, 4.16, 39.68], [1.89, 2.75, 38.33], [4.43, 0.03, 38.33], [0.58, 1.34, 36.98], [3.2, 4.15, 36.98], [4.44, 2.75, 35.69], [1.89, 0.03, 35.67], [0.65, 4.06, 34.38], [3.13, 1.44, 34.38], [4.43, 0.03, 33.03], [1.89, 2.75, 33.03], [3.13, 4.06, 31.68], [0.66, 1.43, 31.68], [1.92, 0.05, 30.39], [4.42, 2.72, 30.37], [3.19, 1.35, 29.05], [0.57, 4.16, 29.12], [1.83, 2.79, 27.73], [4.46, 0.02, 27.74], [0.63, 1.29, 26.4], [3.25, 4.1, 26.43], [2.59, 0.56, 25.49]], "relaxed_positions_A": [[4.97, 4.7, 7.16], [2.42, 0.74, 7.17], [3.16, 4.48, 6.99], [0.62, 0.95, 6.99], [2.54, 3.6, 8.49], [0.0, 1.84, 8.49], [0.66, 3.59, 8.52], [3.2, 1.85, 8.52], [5.08, 4.53, 10.12], [2.54, 0.91, 10.12], [3.12, 4.48, 10.09], [0.58, 0.95, 10.1], [2.54, 3.62, 11.67], [5.09, 1.82, 11.67], [0.65, 3.58, 11.67], [3.19, 1.85, 11.67], [5.09, 4.52, 13.24], [2.54, 0.92, 13.24], [3.12, 4.49, 13.24], [0.58, 0.94, 13.24], [2.54, 3.62, 14.81], [5.09, 1.82, 14.81], [0.66, 3.58, 14.81], [3.2, 1.85, 14.81], [5.09, 4.52, 16.38], [2.54, 0.92, 16.38], [3.12, 4.49, 16.38], [0.58, 0.94, 16.38], [2.54, 3.62, 17.95], [5.09, 1.82, 17.95], [0.66, 3.58, 17.95], [3.2, 1.85, 17.95], [0.0, 4.52, 19.52], [2.54, 0.91, 19.51], [3.13, 4.49, 19.51], [0.59, 0.94, 19.52], [2.55, 3.61, 21.07], [0.01, 1.81, 21.09], [0.66, 3.58, 21.08], [3.2, 1.84, 21.08], [0.02, 4.51, 22.7], [2.54, 0.88, 22.65], [3.15, 4.48, 22.65], [0.59, 0.93, 22.68], [2.48, 3.5, 24.08], [5.04, 1.92, 24.16], [0.7, 3.57, 24.19], [3.21, 1.81, 24.21], [1.87, 0.07, 50.68], [3.36, 1.5, 50.38], [0.39, 4.05, 50.38], [1.88, 2.78, 49.04], [4.42, 0.06, 49.0], [0.59, 1.36, 47.64], [3.17, 4.19, 47.64], [4.43, 2.77, 46.38], [1.88, 0.05, 46.32], [0.63, 4.09, 45.04], [3.11, 1.47, 45.05], [4.42, 0.06, 43.7], [1.87, 2.78, 43.7], [3.11, 4.09, 42.35], [0.64, 1.46, 42.35], [1.88, 0.06, 41.06], [4.42, 2.77, 41.03], [3.18, 1.37, 39.74], [0.57, 4.19, 39.75], [1.87, 2.78, 38.4], [4.42, 0.06, 38.4], [0.57, 1.37, 37.05], [3.19, 4.18, 37.05], [4.42, 2.77, 35.76], [1.88, 0.05, 35.73], [0.63, 4.09, 34.44], [3.11, 1.47, 34.45], [4.42, 0.06, 33.1], [1.87, 2.78, 33.1], [3.11, 4.09, 31.75], [0.64, 1.46, 31.75], [1.9, 0.07, 30.46], [4.41, 2.76, 30.43], [3.18, 1.38, 29.13], [0.56, 4.19, 29.17], [1.86, 2.83, 27.79], [4.44, 0.05, 27.79], [0.58, 1.38, 26.48], [3.23, 4.16, 26.46], [2.48, 0.64, 25.56]], "largest_force_eV_per_A": 0.015}, "notes_on_the_results": {"known_limit": "Our DFT code often warns that a k-mesh, which is shifted off Γ, lacks the crystal's symmetry. For 107 bulk crystals with that warning, the HSE06 gaps were within 0.1 eV of VASP's. Its effect on the slabs is untested. ", "warnings": ["Cu₂ZnGeS₄'s bare levels, and so the dipole, are those of its partly filled plane, and may be far from a real surface's. So may the line-up, where the crystals hardly bond."]}, "run_times": ["structure search with the learned potential PET-MAD and D3 (88 atoms): 222 s on 16 vCPUs (AMD EPYC).", "r²SCAN+rVV10 potentials and edges of a bulk crystal in our DFT code, 2 runs (8 atoms): 5 to 7 s each on 16 vCPUs (AMD EPYC).", "HSE06 band edges of a bulk crystal in our DFT code, 2 runs (8 atoms): 7 to 18 s each on 16 vCPUs (AMD EPYC).", "r²SCAN+rVV10 relaxation of a slab in our DFT code, 5 runs (40 to 88 atoms): 39 to 307 s each on 16 vCPUs (AMD EPYC, Intel Xeon).", "r²SCAN+rVV10 single point of a slab in our DFT code, 5 runs (40 to 88 atoms): 13 to 175 s each on 16 vCPUs (AMD EPYC, Intel Xeon)."]}